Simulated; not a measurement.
{"material": "P6₃/mmc WS₂(0001) on Cmc2₁ Zn₂PN₃(100)", "family": "junctions of semiconductors and insulators", "design": {"substrate": "Zn2PN3", "film": "WS2", "fit": 1}, "method": "One abrupt interface between two stoichiometric slabs in vacuum, at 0 K, with the film strained to the substrate. Indices are on the axes of each space group's standard setting. Each crystal was relaxed beforehand in r²SCAN+rVV10 in VASP. The learned potential PET-MAD ranked its faces and endings, and with D3 chose the arrangement, and but for magnetic metals and some other magnets set the film's thinning and inner displacements and each slab's far face, which DFT holds as they are. r²SCAN+rVV10 in our DFT code (PAW, 480 eV, dipole correction) relaxed up to 6 Å on each side of the interface, and the same atoms of each slab alone, for up to three pairs of endings. The values are those of the pair with the highest work of separation less the cost of its two cuts, which is the potential's less what the bare slabs gain in DFT. Band edges are those of the unstrained bulk crystals in HSE06, plus any spin–orbit shift from r²SCAN in VASP, lined up by the atoms' potentials in each slab's middle, and followed to the interface along any field there.", "check_against_measurements": {"summary": "The valence offsets were compared with published measurements on 103 pairs, whatever face was measured, and the conduction offsets on 40, many of them derived from measured gaps. They were 0.91 and 0.93 eV off (root mean square). Half of the valence offsets were within 0.38 eV, but 19 missed by over 1 eV, and the worst by 3.9 eV. Sorted afterwards, those with a face that is said to be made neutral by a partly filled plane, or with a warning of a field, did no better than predicting no change, and those with a gap of over 6 eV were about 1.2 eV off. The work and the dipole are unchecked. About a fifth of the library was added after this comparison: most of its magnets, ordered alloys and semimetals, every crystal of over 24 atoms, and those with Pr, Nd or a noble gas.", "properties": {"valence offset": {"bar": "missed, with a mean error in a change of 0.92 eV, against a bar of 0.35 and 1.76 for predicting no change", "least_change_taken_as_resolved": "0.95 eV"}, "conduction offset": {"bar": "missed, with a mean error in a change of 0.70 eV, against a bar of 0.35 and 1.42 for predicting no change", "least_change_taken_as_resolved": "0.95 eV"}}}, "warnings": ["Nothing tests how far the two crystals would react in time, or whether this interface could be grown. Other faces, endings or oxygen contents can give very different values."], "substrate": {"formula": "Zn2PN3", "space_group": "Cmc2_1", "lattice_lengths_A": [9.309, 5.438, 4.92], "face": "(100)", "cells_in_the_ending": 1, "outer_planes_before_relaxing": "Zn₂N₂, P₂N₂ at 1.5 Å, Zn₂N₂ at 3.0 Å", "on_the_relaxed_bare_face": "each element's outermost atom lies at a depth of 0.0 Å for N, 0.1 Å for Zn and 1.3 Å for P", "hse06_gap_eV": 4.21, "r2scan_rvv10_gap_without_spin_orbit_coupling_eV": 3.13, "spin_orbit_coupling_included": true, "bare_ionisation_energy_eV": 6.09, "bare_electron_affinity_eV": 1.88}, "film": {"formula": "WS2", "space_group": "P6_3/mmc", "lattice_lengths_A": [3.167, 3.167, 12.419], "face": "(0001)", "cells_in_the_ending": 1, "outer_planes_before_relaxing": "S, W at 1.6 Å", "on_the_relaxed_bare_face": "each element's outermost atom lies at a depth of 0.0 Å for S and 1.6 Å for W", "note": "The lattice lengths are the unstrained crystal's, and the bare levels the strained film's.", "hse06_gap_eV": 1.5, "r2scan_rvv10_gap_without_spin_orbit_coupling_eV": 1.11, "spin_orbit_coupling_included": true, "bare_ionisation_energy_eV": 5.52, "bare_electron_affinity_eV": 4.02}, "fit": "6 cells of WS₂(0001) on 2 of Zn₂PN₃(100), with [1-100] along [010], in 53.5 Å² and 168 atoms; the film is strained by +3.5% and −0.9% in the plane and −0.1% along its normal", "values": {"valence_offset_eV": 0.2, "conduction_offset_eV": -2.51, "work_of_separation_J_per_m2": 0.43, "shortest_distance_across_A": 2.87, "interface_dipole_eV": -0.37, "alignment": "straddling (type I), with the lower conduction edge in WS₂ and the higher valence edge in WS₂"}, "standard_errors": {}, "definitions": {"valence_offset_eV": "The film's valence edge less the substrate's.", "conduction_offset_eV": "The film's conduction edge less the substrate's.", "work_of_separation_J_per_m2": "The energy to part the interface into two relaxed slabs, with the film still strained.", "shortest_distance_across_A": "The shortest distance between an atom of the substrate and one of the film.", "interface_dipole_eV": "How far joining raises the film's levels against the substrate's, from where a common vacuum level puts them."}, "search": ["the learned potential PET-MAD, with D3's dispersion, relaxed 32 placings, and has a work of separation of 0.60 J/m² for this one", "Zn₂PN₃ ends, before relaxing and in one cell of its face, in Zn₂N₂, P₂N₂ at 1.5 Å, Zn₂N₂ at 3.0 Å", "WS₂ ends, before relaxing and in one cell of its face, in S, W at 1.6 Å"], "other_endings": [], "bonding": "shortest distance across 2.87 Å (S–Zn, the film's atom first); contacts within 1.17 times their covalent radii and 0.7 Å of both atoms' shortest: none", "structure": {"cell_A": [[0.0, 5.438, 0.0], [-9.84, 0.0, 0.0], [0.0, 0.0, 56.0]], "symbols": "Zn Zn N N P P N N N N Zn Zn Zn Zn N N P P N N N N Zn Zn Zn Zn N N P P N N N N Zn Zn Zn Zn N N P P N N N N Zn Zn Zn Zn N N P P N N N N Zn Zn Zn Zn N N P P N N N N Zn Zn Zn Zn N N P P N N N N Zn Zn Zn Zn N N P P N N N N Zn Zn S W S S W S S W S S W S S W S S W S S W S S W S S W S S W S S W S S W S S W S S W S S W S S W S S W S S W S S W S S W S S W S S W S S W S S W S", "substrate_atoms": 96, "positions_from_the_learned_potential_A": [[-2.37, 3.49, 7.53], [-9.75, 1.95, 7.53], [-0.47, 3.79, 7.44], [-2.93, 1.64, 7.44], [-2.53, 0.88, 8.79], [-0.07, 4.56, 8.79], [-0.81, 0.65, 8.81], [-3.27, 4.79, 8.81], [-2.92, 1.65, 10.17], [-0.46, 3.79, 10.17], [-9.83, 1.85, 10.39], [-2.45, 3.58, 10.39], [-2.46, 0.87, 11.94], [-0.0, 4.57, 11.94], [-0.47, 1.07, 12.15], [-2.93, 4.37, 12.15], [-2.52, 3.59, 13.49], [-0.06, 1.85, 13.49], [-0.82, 3.36, 13.49], [-3.28, 2.08, 13.49], [-2.93, 4.37, 14.83], [-0.47, 1.07, 14.83], [-0.0, 4.57, 15.02], [-2.46, 0.87, 15.02], [-2.46, 3.58, 16.61], [-0.0, 1.85, 16.61], [-0.47, 3.79, 16.8], [-2.93, 1.65, 16.8], [-2.52, 0.87, 18.14], [-0.06, 4.57, 18.14], [-0.82, 0.64, 18.14], [-3.28, 4.79, 18.14], [-2.94, 1.66, 19.48], [-0.48, 3.78, 19.48], [-0.01, 1.86, 19.69], [-2.47, 3.58, 19.69], [-2.47, 0.87, 21.27], [-0.02, 4.57, 21.25], [-0.47, 1.08, 21.44], [-2.95, 4.37, 21.44], [-2.56, 3.62, 22.83], [-0.11, 1.84, 22.83], [-0.84, 3.38, 22.81], [-3.29, 2.07, 22.81], [-2.97, 4.39, 24.15], [-0.57, 1.06, 24.14], [-9.8, 4.67, 24.14], [-2.5, 0.84, 24.31], [-7.29, 3.49, 7.53], [-4.83, 1.95, 7.53], [-5.39, 3.79, 7.44], [-7.85, 1.64, 7.44], [-7.45, 0.88, 8.79], [-4.99, 4.56, 8.79], [-5.73, 0.65, 8.81], [-8.19, 4.79, 8.81], [-7.84, 1.65, 10.17], [-5.38, 3.79, 10.17], [-4.91, 1.85, 10.39], [-7.37, 3.58, 10.39], [-7.38, 0.87, 11.94], [-4.92, 4.57, 11.94], [-5.39, 1.07, 12.15], [-7.85, 4.37, 12.15], [-7.44, 3.59, 13.49], [-4.98, 1.85, 13.49], [-5.74, 3.36, 13.49], [-8.2, 2.08, 13.49], [-7.85, 4.37, 14.83], [-5.39, 1.07, 14.83], [-4.92, 4.57, 15.02], [-7.38, 0.87, 15.02], [-7.38, 3.58, 16.61], [-4.92, 1.85, 16.61], [-5.39, 3.79, 16.8], [-7.85, 1.65, 16.8], [-7.44, 0.87, 18.14], [-4.98, 4.57, 18.14], [-5.74, 0.64, 18.14], [-8.2, 4.79, 18.14], [-7.86, 1.66, 19.48], [-5.4, 3.78, 19.48], [-4.93, 1.85, 19.7], [-7.38, 3.58, 19.69], [-7.41, 0.87, 21.27], [-4.95, 4.57, 21.27], [-5.41, 1.08, 21.44], [-7.86, 4.35, 21.44], [-7.47, 3.6, 22.83], [-5.0, 1.82, 22.83], [-5.75, 3.36, 22.84], [-8.22, 2.07, 22.85], [-7.89, 4.42, 24.14], [-5.37, 1.02, 24.15], [-4.89, 4.56, 24.31], [-7.29, 0.82, 24.24], [-1.66, 0.22, 48.56], [-0.02, 1.11, 47.01], [-1.66, 0.22, 45.46], [-0.02, 1.12, 42.4], [-1.66, 0.22, 40.85], [-0.02, 1.11, 39.3], [-1.66, 0.22, 36.2], [-0.02, 1.11, 34.65], [-1.66, 0.22, 33.09], [-0.04, 1.12, 30.1], [-1.65, 0.23, 28.49], [-9.83, 1.14, 27.01], [-4.93, 0.22, 48.56], [-3.3, 1.11, 47.01], [-4.94, 0.22, 45.46], [-3.3, 1.12, 42.4], [-4.94, 0.22, 40.85], [-3.3, 1.11, 39.3], [-4.94, 0.22, 36.2], [-3.3, 1.11, 34.65], [-4.94, 0.22, 33.09], [-3.32, 1.14, 29.99], [-4.93, 0.24, 28.42], [-3.25, 1.13, 26.88], [-3.3, 2.93, 48.56], [-1.66, 3.83, 47.01], [-3.3, 2.94, 45.46], [-1.66, 3.83, 42.4], [-3.3, 2.94, 40.85], [-1.66, 3.83, 39.3], [-3.3, 2.94, 36.2], [-1.66, 3.83, 34.65], [-3.3, 2.94, 33.09], [-1.7, 3.85, 30.04], [-3.29, 2.96, 28.42], [-1.59, 3.85, 26.94], [-8.21, 0.22, 48.56], [-6.58, 1.11, 47.01], [-8.22, 0.22, 45.46], [-6.58, 1.12, 42.4], [-8.22, 0.22, 40.85], [-6.58, 1.11, 39.3], [-8.22, 0.22, 36.2], [-6.58, 1.11, 34.65], [-8.22, 0.22, 33.09], [-6.53, 1.13, 30.03], [-8.22, 0.23, 28.55], [-6.65, 1.13, 26.94], [-6.58, 2.93, 48.56], [-4.94, 3.83, 47.01], [-6.58, 2.94, 45.46], [-4.94, 3.83, 42.4], [-6.58, 2.94, 40.85], [-4.94, 3.83, 39.3], [-6.58, 2.94, 36.2], [-4.94, 3.83, 34.65], [-6.58, 2.94, 33.09], [-4.92, 3.86, 29.98], [-6.58, 2.96, 28.48], [-4.97, 3.85, 26.87], [-0.02, 2.93, 48.56], [-8.22, 3.83, 47.01], [-0.02, 2.94, 45.46], [-8.22, 3.83, 42.4], [-0.02, 2.94, 40.85], [-8.22, 3.83, 39.3], [-0.02, 2.94, 36.2], [-8.22, 3.83, 34.65], [-0.02, 2.94, 33.09], [-8.19, 3.83, 30.09], [-0.02, 2.95, 28.55], [-8.25, 3.85, 27.0]], "relaxed_positions_A": [[-2.37, 3.49, 7.53], [-9.75, 1.95, 7.53], [-0.47, 3.79, 7.44], [-2.93, 1.64, 7.44], [-2.53, 0.88, 8.79], [-0.07, 4.56, 8.79], [-0.81, 0.65, 8.81], [-3.27, 4.79, 8.81], [-2.92, 1.65, 10.17], [-0.46, 3.79, 10.17], [-9.83, 1.85, 10.39], [-2.45, 3.58, 10.39], [-2.46, 0.87, 11.94], [-0.0, 4.57, 11.94], [-0.47, 1.07, 12.15], [-2.93, 4.37, 12.15], [-2.52, 3.59, 13.49], [-0.06, 1.85, 13.49], [-0.82, 3.36, 13.49], [-3.28, 2.08, 13.49], [-2.93, 4.37, 14.83], [-0.47, 1.07, 14.83], [-0.0, 4.57, 15.02], [-2.46, 0.87, 15.02], [-2.46, 3.58, 16.61], [-0.0, 1.85, 16.61], [-0.47, 3.79, 16.8], [-2.93, 1.65, 16.8], [-2.52, 0.87, 18.14], [-0.06, 4.57, 18.14], [-0.82, 0.64, 18.14], [-3.28, 4.79, 18.14], [-2.93, 1.66, 19.49], [-0.48, 3.78, 19.49], [-0.0, 1.86, 19.68], [-2.47, 3.59, 19.69], [-2.46, 0.87, 21.26], [-0.01, 4.58, 21.24], [-0.47, 1.08, 21.45], [-2.94, 4.37, 21.46], [-2.55, 3.61, 22.84], [-0.09, 1.85, 22.83], [-0.83, 3.38, 22.81], [-3.29, 2.08, 22.81], [-2.95, 4.37, 24.19], [-0.53, 1.07, 24.16], [-9.78, 4.67, 24.12], [-2.45, 0.81, 24.21], [-7.29, 3.49, 7.53], [-4.83, 1.95, 7.53], [-5.39, 3.79, 7.44], [-7.85, 1.64, 7.44], [-7.45, 0.88, 8.79], [-4.99, 4.56, 8.79], [-5.73, 0.65, 8.81], [-8.19, 4.79, 8.81], [-7.84, 1.65, 10.17], [-5.38, 3.79, 10.17], [-4.91, 1.85, 10.39], [-7.37, 3.58, 10.39], [-7.38, 0.87, 11.94], [-4.92, 4.57, 11.94], [-5.39, 1.07, 12.15], [-7.85, 4.37, 12.15], [-7.44, 3.59, 13.49], [-4.98, 1.85, 13.49], [-5.74, 3.36, 13.49], [-8.2, 2.08, 13.49], [-7.85, 4.37, 14.83], [-5.39, 1.07, 14.83], [-4.92, 4.57, 15.02], [-7.38, 0.87, 15.02], [-7.38, 3.58, 16.61], [-4.92, 1.85, 16.61], [-5.39, 3.79, 16.8], [-7.85, 1.65, 16.8], [-7.44, 0.87, 18.14], [-4.98, 4.57, 18.14], [-5.74, 0.64, 18.14], [-8.2, 4.79, 18.14], [-7.85, 1.66, 19.49], [-5.39, 3.78, 19.49], [-4.92, 1.85, 19.69], [-7.38, 3.58, 19.68], [-7.39, 0.86, 21.25], [-4.93, 4.58, 21.26], [-5.4, 1.08, 21.46], [-7.85, 4.36, 21.45], [-7.46, 3.6, 22.83], [-4.99, 1.84, 22.84], [-5.75, 3.37, 22.83], [-8.21, 2.07, 22.84], [-7.87, 4.4, 24.16], [-5.38, 1.06, 24.18], [-4.87, 4.61, 24.21], [-7.29, 0.81, 24.16], [-1.65, 0.24, 48.7], [-0.01, 1.13, 47.15], [-1.65, 0.24, 45.6], [-0.01, 1.14, 42.54], [-1.65, 0.24, 40.99], [-0.01, 1.14, 39.44], [-1.65, 0.24, 36.33], [-0.01, 1.13, 34.78], [-1.65, 0.24, 33.23], [-0.03, 1.09, 30.17], [-1.64, 0.2, 28.57], [-9.82, 1.11, 27.08], [-4.93, 0.24, 48.7], [-3.29, 1.13, 47.15], [-4.93, 0.24, 45.6], [-3.29, 1.14, 42.54], [-4.93, 0.24, 40.99], [-3.29, 1.14, 39.44], [-4.93, 0.24, 36.33], [-3.29, 1.13, 34.78], [-4.93, 0.24, 33.23], [-3.31, 1.11, 30.07], [-4.93, 0.21, 28.51], [-3.26, 1.1, 26.97], [-3.29, 2.96, 48.7], [-1.65, 3.85, 47.15], [-3.29, 2.96, 45.6], [-1.65, 3.86, 42.54], [-3.29, 2.96, 40.99], [-1.65, 3.86, 39.44], [-3.29, 2.96, 36.33], [-1.65, 3.85, 34.78], [-3.29, 2.96, 33.23], [-1.69, 3.82, 30.12], [-3.28, 2.93, 28.51], [-1.59, 3.82, 27.01], [-8.21, 0.24, 48.7], [-6.57, 1.13, 47.15], [-8.21, 0.24, 45.6], [-6.57, 1.14, 42.54], [-8.21, 0.24, 40.99], [-6.57, 1.14, 39.44], [-8.21, 0.24, 36.33], [-6.57, 1.13, 34.78], [-8.21, 0.24, 33.23], [-6.54, 1.1, 30.12], [-8.22, 0.2, 28.63], [-6.63, 1.1, 27.03], [-6.57, 2.96, 48.7], [-4.93, 3.85, 47.15], [-6.57, 2.96, 45.6], [-4.93, 3.86, 42.54], [-6.57, 2.96, 40.99], [-4.93, 3.86, 39.44], [-6.57, 2.96, 36.33], [-4.93, 3.85, 34.78], [-6.57, 2.96, 33.23], [-4.91, 3.83, 30.07], [-6.58, 2.93, 28.57], [-4.96, 3.81, 26.96], [-0.01, 2.96, 48.7], [-8.21, 3.85, 47.15], [-0.01, 2.96, 45.6], [-8.21, 3.86, 42.54], [-0.01, 2.96, 40.99], [-8.21, 3.86, 39.44], [-0.01, 2.96, 36.33], [-8.21, 3.85, 34.78], [-0.01, 2.96, 33.23], [-8.19, 3.8, 30.17], [-0.01, 2.92, 28.63], [-8.24, 3.82, 27.07]], "largest_force_eV_per_A": 0.055}, "run_times": ["structure search with the learned potential PET-MAD and D3 (168 atoms): 346 s on 16 vCPUs (AMD EPYC).", "r²SCAN+rVV10 potentials and edges of a bulk crystal in our DFT code, 2 runs (6 to 12 atoms): 5 to 7 s each on 16 vCPUs (AMD EPYC).", "HSE06 band edges of a bulk crystal in our DFT code, 2 runs (6 to 12 atoms): 9 to 10 s each on 16 vCPUs (AMD EPYC).", "r²SCAN+rVV10 relaxation of a slab in our DFT code, 3 runs (72 to 168 atoms): 40 to 699 s each on 16 vCPUs (Intel Xeon).", "r²SCAN+rVV10 single point of a slab in our DFT code, 3 runs (72 to 168 atoms): 49 to 137 s each on 16 vCPUs (Intel Xeon)."]}